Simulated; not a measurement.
{"formula": "Zr3Al5", "space_group": "Pmmm", "property": "Bader charges", "method": {"name": "r²SCAN, with Bader's analysis of the density", "program": "our DFT code", "known_error": "In our tests on over 100 crystals, our DFT code's and VASP's mean charges of an element differed by 0.01 e in the median, and by about 0.3 e at most, in perchlorates, where our DFT code's match a calculation with all the electrons."}, "notes": ["Sites are numbered by element in the order of the structure's list, and are given only where an element's atoms differ by 0.05 e or more.", "A Bader charge is not an oxidation state: in a salt it's usually smaller, and in an alloy it also counts how the atoms share the space.", "Our own script averages the atoms' charges, and gives any maximum of the density on a bond between two like atoms of a non-metal or metalloid to those atoms.", "Electrons between the atoms, as in an electride, count as an atom's unless the density has a maximum there."], "caution": "The crystal's structure or ground state is in some doubt; see the notes after the results.", "structure": {"cell": {"a": 4.071, "b": 4.196, "c": 8.583}, "sites": [["Zr", "1a", 0, 0, 0], ["Zr", "2s", 0.5, 0, 0.2719], ["Al", "1c", 0, 0, 0.5], ["Al", "1f", 0.5, 0.5, 0], ["Al", "1h", 0.5, 0.5, 0.5], ["Al", "2r", 0, 0.5, 0.2455]], "relaxed_in": "r²SCAN", "starting_structure": "a guess, made by putting other elements into another crystal's structure, and relaxing or resizing it with learned potentials"}, "values": {"mean_charges_e": {"Zr": 0.81, "Al": -0.48}, "charges_of_unlike_sites_e": {"Zr1": 0.76, "Zr2": 0.83, "Al1": -0.27, "Al2": -0.61, "Al3": -0.48, "Al4": -0.53}, "mean_basin_volumes_Å3": {"Zr": 17.2, "Al": 19.0}}, "ground_state": {"method": "r²SCAN", "program": "our DFT code", "energy_above_hull_meV_per_atom": 76, "magnetic_order": "none"}, "notes_on_the_results": {"notes": ["The remaining notes are on the crystal's structure and ground state.", "Another structure of this formula, one built by analogy with a form of Zr₃Ga₅, in space group Cmcm, lies 45 meV per atom below the crystal."]}, "run_times": {"this_property": ["Our DFT code, r²SCAN single point with Bader charges (8 atoms, 600 k-points): 31 s on 4 vCPUs (Intel Xeon)."]}}